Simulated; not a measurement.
{"material": "P-3m1 HfS₂(0001) on P2₁2₁2₁ BaSiO₃(001)", "family": "junctions of semiconductors and insulators", "design": {"substrate": "BaSiO3", "film": "HfS2", "fit": 1}, "method": "One abrupt interface between two stoichiometric slabs in vacuum, at 0 K, with the film strained to the substrate. Indices are on the axes of each space group's standard setting. Each crystal was relaxed beforehand in r²SCAN+rVV10 in VASP. The learned potential PET-MAD ranked its faces and endings, and with D3 chose the arrangement, and but for magnetic metals and some other magnets set the film's thinning and inner displacements and each slab's far face, which DFT holds as they are. r²SCAN+rVV10 in our DFT code (PAW, 480 eV, dipole correction) relaxed up to 6 Å on each side of the interface, and the same atoms of each slab alone, for up to three pairs of endings. The values are those of the pair with the highest work of separation less the cost of its two cuts, which is the potential's less what the bare slabs gain in DFT. Band edges are those of the unstrained bulk crystals in HSE06, plus any spin–orbit shift from r²SCAN in VASP, lined up by the atoms' potentials in each slab's middle, and followed to the interface along any field there.", "check_against_measurements": {"summary": "The valence offsets were compared with published measurements on 103 pairs, whatever face was measured, and the conduction offsets on 40, many of them derived from measured gaps. They were 0.91 and 0.93 eV off (root mean square). Half of the valence offsets were within 0.38 eV, but 19 missed by over 1 eV, and the worst by 3.9 eV. Sorted afterwards, those with a face that is said to be made neutral by a partly filled plane, or with a warning of a field, did no better than predicting no change, and those with a gap of over 6 eV were about 1.2 eV off. The work and the dipole are unchecked. About a fifth of the library was added after this comparison: most of its magnets, ordered alloys and semimetals, every crystal of over 24 atoms, and those with Pr, Nd or a noble gas.", "properties": {"valence offset": {"bar": "missed, with a mean error in a change of 0.92 eV, against a bar of 0.35 and 1.76 for predicting no change", "least_change_taken_as_resolved": "0.95 eV"}, "conduction offset": {"bar": "missed, with a mean error in a change of 0.70 eV, against a bar of 0.35 and 1.42 for predicting no change", "least_change_taken_as_resolved": "0.95 eV"}}}, "warnings": ["Nothing tests how far the two crystals would react in time, or whether this interface could be grown. Other faces, endings or oxygen contents can give very different values."], "substrate": {"formula": "BaSiO3", "space_group": "P2_12_12_1", "lattice_lengths_A": [4.569, 5.577, 12.419], "face": "(001)", "cells_in_the_ending": 1, "outer_planes_before_relaxing": "O, Ba at 0.3 Å, SiO at 1.0 Å, O at 1.5 Å", "on_the_relaxed_bare_face": "each element's outermost atom lies at a depth of 0.0 Å for O, 0.3 Å for Ba and 1.1 Å for Si", "hse06_gap_eV": 6.46, "r2scan_rvv10_gap_without_spin_orbit_coupling_eV": 5.34, "spin_orbit_coupling_included": true, "bare_ionisation_energy_eV": 6.37, "bare_electron_affinity_eV": -0.09}, "film": {"formula": "HfS2", "space_group": "P-3m1", "lattice_lengths_A": [3.63, 3.63, 5.885], "face": "(0001)", "cells_in_the_ending": 1, "outer_planes_before_relaxing": "S, Hf at 1.4 Å, S at 2.9 Å", "on_the_relaxed_bare_face": "each element's outermost atom lies at a depth of 0.0 Å for S and 1.4 Å for Hf", "note": "The lattice lengths are the unstrained crystal's, and the bare levels the strained film's.", "hse06_gap_eV": 1.85, "r2scan_rvv10_gap_without_spin_orbit_coupling_eV": 1.33, "spin_orbit_coupling_included": true, "bare_ionisation_energy_eV": 6.82, "bare_electron_affinity_eV": 4.97}, "fit": "9 cells of HfS₂(0001) on 4 of BaSiO₃(001), with [1-210] along [210], in 101.9 Å² and 228 atoms; the film is strained by +2.4% and −3.1% in the plane and +0.6% along its normal", "values": {"valence_offset_eV": -0.13, "conduction_offset_eV": -4.75, "work_of_separation_J_per_m2": 0.29, "shortest_distance_across_A": 2.97, "interface_dipole_eV": 0.32, "alignment": "between types I and II, as the two valence edges are nearly level"}, "standard_errors": {}, "definitions": {"valence_offset_eV": "The film's valence edge less the substrate's.", "conduction_offset_eV": "The film's conduction edge less the substrate's.", "work_of_separation_J_per_m2": "The energy to part the interface into two relaxed slabs, with the film still strained.", "shortest_distance_across_A": "The shortest distance between an atom of the substrate and one of the film.", "interface_dipole_eV": "How far joining raises the film's levels against the substrate's, from where a common vacuum level puts them."}, "search": ["the learned potential PET-MAD, with D3's dispersion, relaxed 32 placings, and has a work of separation of 0.43 J/m² for this one", "BaSiO₃ ends, before relaxing and in one cell of its face, in O, Ba at 0.3 Å, SiO at 1.0 Å, O at 1.5 Å", "HfS₂ ends, before relaxing and in one cell of its face, in S, Hf at 1.4 Å, S at 2.9 Å"], "other_endings": [], "bonding": "shortest distance across 2.97 Å (S–O, the film's atom first); contacts within 1.17 times their covalent radii and 0.7 Å of both atoms' shortest: S–Ba 4.9 per nm² at 3.28–3.62 Å", "structure": {"cell_A": [[9.139, 5.577, 0.0], [-9.139, 5.577, 0.0], [0.0, 0.0, 53.76]], "symbols": "O Ba O Si O O Si O Ba O O Ba O Si O O Si O Ba O O Ba O Si O O Si O Ba O O Ba O Si O O Si O Ba O O Ba O Si O O Si O Ba O O Ba O Si O O Si O Ba O O Ba O Si O O Si O Ba O O Ba O Si O O Si O Ba O O Ba O Si O O Si O Ba O O Ba O Si O O Si O Ba O O Ba O Si O O Si O Ba O O Ba O Si O O Si O Ba O S Hf S S Hf S S Hf S S Hf S S Hf S S Hf S S Hf S S Hf S S Hf S S Hf S S Hf S S Hf S S Hf S S Hf S S Hf S S Hf S S Hf S S Hf S S Hf S S Hf S S Hf S S Hf S S Hf S S Hf S S Hf S S Hf S S Hf S S Hf S S Hf S S Hf S S Hf S S Hf S S Hf S S Hf S S Hf S S Hf S", "substrate_atoms": 120, "positions_from_the_learned_potential_A": [[-1.1, 7.85, 6.96], [5.83, 3.79, 7.25], [8.04, 5.15, 7.75], [-0.8, 6.7, 8.02], [-3.73, 6.75, 8.4], [-1.44, 7.09, 9.53], [-3.07, 7.23, 9.85], [-3.36, 8.8, 10.04], [-1.02, 10.11, 10.7], [-3.41, 6.24, 11.05], [-1.16, 9.01, 13.09], [-3.52, 7.33, 13.41], [-1.17, 6.02, 14.0], [-1.47, 10.05, 14.26], [6.05, 4.36, 14.63], [-0.81, 9.58, 15.72], [5.38, 3.89, 16.09], [-3.46, 7.92, 16.35], [-1.23, 6.61, 16.94], [5.7, 4.94, 17.26], [-1.12, 7.73, 19.25], [5.83, 3.86, 19.69], [8.06, 5.16, 20.28], [-0.78, 6.74, 20.46], [-3.72, 6.88, 20.79], [-1.44, 7.23, 21.91], [-3.07, 7.26, 22.3], [-3.4, 8.8, 22.59], [-1.02, 10.19, 23.17], [-3.37, 6.09, 23.33], [3.47, 2.27, 6.96], [1.26, 3.79, 7.25], [3.47, 5.15, 7.75], [-5.37, 6.7, 8.02], [0.84, 1.17, 8.4], [-6.01, 7.09, 9.53], [1.5, 1.66, 9.85], [1.21, 3.23, 10.04], [3.54, 4.53, 10.7], [-7.98, 6.24, 11.05], [3.41, 3.43, 13.09], [1.05, 1.76, 13.41], [-5.74, 6.02, 14.0], [3.1, 4.47, 14.26], [1.48, 4.36, 14.63], [3.76, 4.01, 15.72], [0.81, 3.89, 16.09], [1.11, 2.34, 16.35], [-5.8, 6.61, 16.94], [1.13, 4.94, 17.26], [3.45, 2.13, 19.27], [1.27, 3.85, 19.67], [3.49, 5.15, 20.25], [-5.34, 6.72, 20.48], [0.85, 1.27, 20.78], [-6.01, 7.19, 21.92], [1.49, 1.68, 22.28], [1.19, 3.24, 22.5], [3.53, 4.58, 23.17], [-7.97, 6.14, 23.36], [3.47, 7.85, 6.96], [1.26, 9.37, 7.25], [-5.67, 5.15, 7.75], [3.77, 6.7, 8.02], [0.84, 6.75, 8.4], [3.13, 7.09, 9.53], [1.5, 7.23, 9.85], [1.21, 8.8, 10.04], [-5.59, 4.53, 10.7], [1.16, 6.24, 11.05], [3.41, 9.01, 13.09], [1.05, 7.33, 13.41], [3.4, 6.02, 14.0], [-6.04, 4.47, 14.26], [1.48, 9.93, 14.63], [-5.38, 4.01, 15.72], [0.81, 9.47, 16.09], [1.11, 7.92, 16.35], [3.34, 6.61, 16.94], [-8.01, 4.94, 17.26], [3.45, 7.72, 19.27], [1.27, 9.45, 19.69], [-5.63, 5.15, 20.26], [3.78, 6.72, 20.47], [0.84, 6.89, 20.78], [3.12, 7.19, 21.92], [1.49, 7.26, 22.3], [1.19, 8.81, 22.58], [-5.58, 4.59, 23.18], [1.16, 6.1, 23.33], [-1.1, 2.27, 6.96], [-3.31, 3.79, 7.25], [-1.1, 5.15, 7.75], [-0.8, 1.13, 8.02], [5.41, 6.75, 8.4], [-1.44, 1.52, 9.53], [6.07, 7.23, 9.85], [-3.36, 3.23, 10.04], [-1.02, 4.53, 10.7], [5.73, 6.24, 11.05], [-1.16, 3.43, 13.09], [5.62, 7.33, 13.41], [7.97, 6.02, 14.0], [-1.47, 4.47, 14.26], [-3.09, 4.36, 14.63], [-0.81, 4.01, 15.72], [-3.76, 3.89, 16.09], [-3.46, 2.34, 16.35], [-1.23, 1.03, 16.94], [-3.44, 4.94, 17.26], [-1.12, 2.14, 19.26], [-3.31, 3.85, 19.67], [-1.07, 5.17, 20.25], [-0.78, 1.15, 20.47], [5.41, 6.85, 20.78], [-1.45, 1.65, 21.91], [6.05, 7.25, 22.29], [-3.41, 3.23, 22.53], [-1.03, 4.55, 23.06], [5.75, 6.12, 23.35], [-0.06, 3.18, 46.8], [0.93, 5.03, 45.35], [-1.12, 5.04, 43.91], [-0.16, 3.19, 40.9], [0.83, 5.04, 39.46], [-1.22, 5.04, 38.02], [-0.16, 3.19, 34.98], [0.83, 5.04, 33.54], [-1.22, 5.04, 32.1], [-0.25, 3.16, 29.07], [0.75, 5.05, 27.67], [-1.34, 5.05, 26.25], [-3.1, 5.04, 46.8], [-2.11, 6.89, 45.35], [-4.17, 6.9, 43.91], [-3.2, 5.04, 40.9], [-2.21, 6.9, 39.46], [-4.27, 6.9, 38.02], [-3.2, 5.04, 34.98], [-2.21, 6.9, 33.54], [-4.27, 6.9, 32.1], [-3.3, 5.02, 29.1], [-2.34, 6.9, 27.68], [-4.39, 6.9, 26.22], [-6.15, 6.9, 46.8], [3.98, 3.18, 45.35], [1.92, 3.18, 43.91], [-6.25, 6.9, 40.9], [3.88, 3.19, 39.46], [1.82, 3.18, 38.02], [-6.25, 6.9, 34.98], [3.88, 3.19, 33.54], [1.82, 3.18, 32.1], [-6.38, 6.89, 29.1], [3.77, 3.16, 27.69], [1.73, 3.19, 26.18], [6.04, 6.9, 46.8], [-2.11, 3.18, 45.35], [-4.17, 3.18, 43.91], [5.94, 6.9, 40.9], [-2.21, 3.19, 39.46], [-4.27, 3.18, 38.02], [5.94, 6.9, 34.98], [-2.21, 3.19, 33.54], [-4.27, 3.18, 32.1], [5.84, 6.9, 29.1], [-2.32, 3.16, 27.66], [-4.38, 3.18, 26.21], [2.99, 8.76, 46.8], [-5.16, 5.03, 45.35], [-7.22, 5.04, 43.91], [2.89, 8.76, 40.9], [-5.26, 5.04, 39.46], [-7.32, 5.04, 38.02], [2.89, 8.76, 34.98], [-5.26, 5.04, 33.54], [-7.32, 5.04, 32.1], [2.79, 8.76, 29.12], [-5.36, 5.04, 27.68], [-7.41, 5.01, 26.21], [-0.06, 10.62, 46.8], [0.93, 1.32, 45.35], [-1.12, 1.32, 43.91], [-0.16, 10.62, 40.9], [0.83, 1.33, 39.46], [-1.22, 1.33, 38.02], [-0.16, 10.62, 34.98], [0.83, 1.33, 33.54], [-1.22, 1.33, 32.1], [-0.24, 10.62, 29.08], [0.73, 1.32, 27.61], [-1.34, 1.31, 26.18], [2.99, 5.04, 46.8], [3.98, 6.89, 45.35], [1.92, 6.9, 43.91], [2.89, 5.04, 40.9], [3.88, 6.9, 39.46], [1.82, 6.9, 38.02], [2.89, 5.04, 34.98], [3.88, 6.9, 33.54], [1.82, 6.9, 32.1], [2.79, 5.03, 29.11], [3.76, 6.9, 27.67], [1.72, 6.89, 26.22], [-0.06, 6.9, 46.8], [0.93, 8.75, 45.35], [-1.12, 8.76, 43.91], [-0.16, 6.9, 40.9], [0.83, 8.76, 39.46], [-1.22, 8.76, 38.02], [-0.16, 6.9, 34.98], [0.83, 8.76, 33.54], [-1.22, 8.76, 32.1], [-0.27, 6.89, 29.1], [0.75, 8.73, 27.68], [-1.33, 8.74, 26.22], [-3.1, 8.76, 46.8], [7.03, 5.03, 45.35], [4.97, 5.04, 43.91], [-3.2, 8.76, 40.9], [6.92, 5.04, 39.46], [4.87, 5.04, 38.02], [-3.2, 8.76, 34.98], [6.92, 5.04, 33.54], [4.87, 5.04, 32.1], [-3.3, 8.76, 29.11], [6.83, 5.04, 27.68], [4.77, 5.03, 26.24]], "relaxed_positions_A": [[-1.1, 7.85, 6.96], [5.83, 3.79, 7.25], [8.04, 5.15, 7.75], [-0.8, 6.7, 8.02], [-3.73, 6.75, 8.4], [-1.44, 7.09, 9.53], [-3.07, 7.23, 9.85], [-3.36, 8.8, 10.04], [-1.02, 10.11, 10.7], [-3.41, 6.24, 11.05], [-1.16, 9.01, 13.09], [-3.52, 7.33, 13.41], [-1.17, 6.02, 14.0], [-1.47, 10.05, 14.26], [6.05, 4.36, 14.63], [-0.81, 9.58, 15.72], [5.38, 3.89, 16.09], [-3.46, 7.92, 16.35], [-1.23, 6.61, 16.94], [5.7, 4.94, 17.26], [-1.1, 7.74, 19.29], [5.84, 3.83, 19.64], [8.06, 5.14, 20.3], [-0.77, 6.73, 20.48], [-3.71, 6.86, 20.82], [-1.43, 7.2, 21.93], [-3.06, 7.25, 22.33], [-3.37, 8.8, 22.6], [-1.03, 10.16, 23.1], [-3.36, 6.11, 23.39], [3.47, 2.27, 6.96], [1.26, 3.79, 7.25], [3.47, 5.15, 7.75], [-5.37, 6.7, 8.02], [0.84, 1.17, 8.4], [-6.01, 7.09, 9.53], [1.5, 1.66, 9.85], [1.21, 3.23, 10.04], [3.54, 4.53, 10.7], [-7.98, 6.24, 11.05], [3.41, 3.43, 13.09], [1.05, 1.76, 13.41], [-5.74, 6.02, 14.0], [3.1, 4.47, 14.26], [1.48, 4.36, 14.63], [3.76, 4.01, 15.72], [0.81, 3.89, 16.09], [1.11, 2.34, 16.35], [-5.8, 6.61, 16.94], [1.13, 4.94, 17.26], [3.46, 2.13, 19.3], [1.27, 3.82, 19.63], [3.49, 5.14, 20.28], [-5.34, 6.71, 20.5], [0.85, 1.25, 20.81], [-6.0, 7.18, 21.95], [1.5, 1.68, 22.31], [1.2, 3.24, 22.51], [3.54, 4.55, 23.08], [-7.97, 6.17, 23.41], [3.47, 7.85, 6.96], [1.26, 9.37, 7.25], [-5.67, 5.15, 7.75], [3.77, 6.7, 8.02], [0.84, 6.75, 8.4], [3.13, 7.09, 9.53], [1.5, 7.23, 9.85], [1.21, 8.8, 10.04], [-5.59, 4.53, 10.7], [1.16, 6.24, 11.05], [3.41, 9.01, 13.09], [1.05, 7.33, 13.41], [3.4, 6.02, 14.0], [-6.04, 4.47, 14.26], [1.48, 9.93, 14.63], [-5.38, 4.01, 15.72], [0.81, 9.47, 16.09], [1.11, 7.92, 16.35], [3.34, 6.61, 16.94], [-8.01, 4.94, 17.26], [3.46, 7.72, 19.3], [1.27, 9.42, 19.65], [-5.63, 5.14, 20.3], [3.79, 6.71, 20.49], [0.85, 6.86, 20.82], [3.13, 7.18, 21.94], [1.49, 7.26, 22.32], [1.2, 8.81, 22.6], [-5.59, 4.57, 23.1], [1.18, 6.12, 23.39], [-1.1, 2.27, 6.96], [-3.31, 3.79, 7.25], [-1.1, 5.15, 7.75], [-0.8, 1.13, 8.02], [5.41, 6.75, 8.4], [-1.44, 1.52, 9.53], [6.07, 7.23, 9.85], [-3.36, 3.23, 10.04], [-1.02, 4.53, 10.7], [5.73, 6.24, 11.05], [-1.16, 3.43, 13.09], [5.62, 7.33, 13.41], [7.97, 6.02, 14.0], [-1.47, 4.47, 14.26], [-3.09, 4.36, 14.63], [-0.81, 4.01, 15.72], [-3.76, 3.89, 16.09], [-3.46, 2.34, 16.35], [-1.23, 1.03, 16.94], [-3.44, 4.94, 17.26], [-1.1, 2.14, 19.29], [-3.31, 3.82, 19.63], [-1.07, 5.16, 20.26], [-0.77, 1.13, 20.49], [5.42, 6.83, 20.81], [-1.44, 1.63, 21.93], [6.06, 7.25, 22.31], [-3.39, 3.23, 22.54], [-1.03, 4.53, 23.01], [5.76, 6.14, 23.39], [-0.05, 3.16, 46.79], [0.93, 5.02, 45.35], [-1.12, 5.02, 43.91], [-0.15, 3.17, 40.9], [0.83, 5.03, 39.46], [-1.22, 5.03, 38.02], [-0.15, 3.17, 34.98], [0.83, 5.03, 33.54], [-1.22, 5.03, 32.09], [-0.25, 3.15, 29.07], [0.75, 5.04, 27.66], [-1.33, 5.04, 26.24], [-3.1, 5.02, 46.79], [-2.11, 6.88, 45.35], [-4.17, 6.88, 43.91], [-3.2, 5.03, 40.9], [-2.21, 6.89, 39.46], [-4.27, 6.89, 38.02], [-3.2, 5.03, 34.98], [-2.21, 6.89, 33.54], [-4.27, 6.89, 32.09], [-3.3, 5.01, 29.1], [-2.34, 6.89, 27.67], [-4.37, 6.88, 26.21], [-6.15, 6.88, 46.79], [3.98, 3.16, 45.35], [1.93, 3.16, 43.91], [-6.25, 6.89, 40.9], [3.88, 3.17, 39.46], [1.83, 3.17, 38.02], [-6.25, 6.89, 34.98], [3.88, 3.17, 33.54], [1.83, 3.17, 32.09], [-6.38, 6.89, 29.09], [3.77, 3.15, 27.65], [1.73, 3.19, 26.18], [6.04, 6.88, 46.79], [-2.11, 3.16, 45.35], [-4.17, 3.16, 43.91], [5.94, 6.89, 40.9], [-2.21, 3.17, 39.46], [-4.27, 3.17, 38.02], [5.94, 6.89, 34.98], [-2.21, 3.17, 33.54], [-4.27, 3.17, 32.09], [5.83, 6.89, 29.1], [-2.32, 3.15, 27.65], [-4.37, 3.17, 26.2], [2.99, 8.74, 46.79], [-5.16, 5.02, 45.35], [-7.21, 5.02, 43.91], [2.89, 8.75, 40.9], [-5.26, 5.03, 39.46], [-7.31, 5.03, 38.02], [2.89, 8.75, 34.98], [-5.26, 5.03, 33.54], [-7.31, 5.03, 32.09], [2.8, 8.74, 29.11], [-5.36, 5.03, 27.66], [-7.41, 5.0, 26.2], [-0.05, 10.6, 46.79], [0.93, 1.3, 45.35], [-1.12, 1.3, 43.91], [-0.15, 10.6, 40.9], [0.83, 1.31, 39.46], [-1.22, 1.31, 38.02], [-0.15, 10.6, 34.98], [0.83, 1.31, 33.54], [-1.22, 1.31, 32.09], [-0.24, 10.61, 29.08], [0.73, 1.31, 27.59], [-1.34, 1.3, 26.18], [2.99, 5.02, 46.79], [3.98, 6.88, 45.35], [1.93, 6.88, 43.91], [2.89, 5.03, 40.9], [3.88, 6.89, 39.46], [1.83, 6.89, 38.02], [2.89, 5.03, 34.98], [3.88, 6.89, 33.54], [1.83, 6.89, 32.09], [2.79, 5.02, 29.1], [3.76, 6.89, 27.64], [1.72, 6.88, 26.21], [-0.05, 6.88, 46.79], [0.93, 8.74, 45.35], [-1.12, 8.74, 43.91], [-0.15, 6.89, 40.9], [0.83, 8.75, 39.46], [-1.22, 8.74, 38.02], [-0.15, 6.89, 34.98], [0.83, 8.75, 33.54], [-1.22, 8.74, 32.09], [-0.27, 6.89, 29.1], [0.75, 8.73, 27.66], [-1.33, 8.73, 26.21], [-3.1, 8.74, 46.79], [7.03, 5.02, 45.35], [4.97, 5.02, 43.91], [-3.2, 8.75, 40.9], [6.93, 5.03, 39.46], [4.87, 5.03, 38.02], [-3.2, 8.75, 34.98], [6.93, 5.03, 33.54], [4.87, 5.03, 32.09], [-3.31, 8.75, 29.1], [6.83, 5.03, 27.67], [4.78, 5.02, 26.22]], "largest_force_eV_per_A": 0.058}, "run_times": ["structure search with the learned potential PET-MAD and D3 (228 atoms): 513 s on 16 vCPUs (AMD EPYC).", "r²SCAN+rVV10 potentials and edges of a bulk crystal in our DFT code, 2 runs (3 to 20 atoms): 5 to 14 s each on 16 vCPUs (AMD EPYC).", "HSE06 band edges of a bulk crystal in our DFT code, 2 runs (3 to 20 atoms): 8 to 12 s each on 16 vCPUs (AMD EPYC).", "r²SCAN+rVV10 relaxation of a slab in our DFT code, 3 runs (108 to 228 atoms): 67 to 1,122 s each on 16 vCPUs (AMD EPYC, Intel Xeon).", "r²SCAN+rVV10 single point of a slab in our DFT code, 3 runs (108 to 228 atoms): 49 to 215 s each on 16 vCPUs (AMD EPYC, Intel Xeon)."]}